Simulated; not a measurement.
{"material": "Cmc2₁ WP₂(010) on I-42d CuGaS₂(101)", "family": "metals on semiconductors and insulators", "design": {"substrate": "CuGaS2", "film": "WP2", "fit": 1}, "method": "One abrupt interface between two stoichiometric slabs in vacuum, at 0 K, with the film strained to the substrate. Indices are on the axes of each space group's standard setting. Each crystal was relaxed beforehand in r²SCAN+rVV10 in VASP. The learned potential PET-MAD ranked its faces and endings, and with D3 chose the arrangement, and but for magnetic metals and some other magnets set the film's thinning and inner displacements and each slab's far face, which DFT holds as they are. r²SCAN+rVV10 in our DFT code (PAW, 480 eV, dipole correction) relaxed up to 6 Å on each side of the interface, and the same atoms of each slab alone, for up to three pairs of endings. The values are those of the pair with the highest work of separation less the cost of its two cuts, which is the potential's less what the bare slabs gain in DFT. Band edges are those of the unstrained bulk crystals in HSE06, plus any spin–orbit shift from r²SCAN in VASP, lined up by the atoms' potentials in each slab's middle, and followed to the interface along any field there.", "check_against_measurements": {"summary": "The barriers were compared with published measurements on 249 pairs, whatever face was measured and with a pair's two barriers related by its measured gap, and were 0.45 eV off for electrons and 0.53 for holes (root mean square), with the largest misses on wide gaps. Their differences between two substrates under one metal beat predicting none, though for electrons only narrowly without the gaps of over 5 eV, but those between two metals on one substrate didn't: they were 0.44 eV off against 0.38, though 70% of those measured at 0.2 eV or more had the right sign. The works were compared with those of 62 pairs, mostly from liquid drops on ceramics or glass and then raised by 28% (the median by which the solid metals' calculated surface energies exceed their liquids' measured surface tensions), and were 0.76 J/m² too high on average, most of all on nitrides, SiC and diamond, and their differences were worse than predicting none (1.04 against 0.54 J/m²). The dipole is unchecked. Where two metals' barriers were calculated to differ by 0.65 eV or more, the measured difference was typically a third of that, so a ranking of metals is the calculation's, and may not hold in real contacts. The 25 electron barriers that were calculated at 0.6 eV or less, with 1.5 eV or more for holes, were 0.5 eV too low on average. About a fifth of the library was added after this comparison: most of its magnets, ordered alloys and semimetals, every crystal of over 24 atoms, and those with Pr, Nd or a noble gas. Eleven electron barriers with those metals, seven of them Cr's, were then 0.77 eV off, or 0.43 without Cr on BN, which was 2.2 eV too low. Three more were stopped unfinished.", "properties": {"electron barrier": {"bar": "missed, with an error in a change of substrate of 0.63 eV, against a bar of 0.40 and 1.31 for predicting no change", "least_change_taken_as_resolved": "0.65 eV"}, "hole barrier": {"bar": "missed, with an error in a change of substrate of 0.80 eV, against a bar of 0.40 and 1.71 for predicting no change", "least_change_taken_as_resolved": "0.8 eV"}}, "failed": {"a barrier's change between two metals on one substrate": "an error of 0.44 eV, against a bar of 0.40 and 0.38 for predicting no change", "work of separation": "an error in a change of 1.04 J/m², against a bar of 0.45 and 0.54 for predicting no change"}}, "known_limit": "Against measurements of liquid metals on crystals with a gap, this method's works of separation did worse than predicting no change. They are those of ideal, clean faces, and can be many times the measured ones, above all on diamond, SiC and nitrides. Our DFT code often warns that a k-mesh, which is shifted off Γ, lacks the crystal's symmetry. For 107 bulk crystals with that warning, the HSE06 gaps were within 0.1 eV of VASP's. Its effect on the slabs is untested.", "warnings": ["Nothing tests how far the two crystals would react in time, or whether this interface could be grown. Other faces, endings or oxygen contents can give very different values."], "substrate": {"formula": "CuGaS2", "space_group": "I-42d", "lattice_lengths_A": [5.306, 5.306, 10.462], "face": "(101)", "cells_in_the_ending": 1, "outer_planes_before_relaxing": "Cu, S at 0.6 Å, Cu at 1.2 Å, S at 1.8 Å", "on_the_relaxed_bare_face": "each element's outermost atom lies at a depth of 0.0 Å for S, 0.5 Å for Cu and 2.0 Å for Ga", "hse06_gap_eV": 2.18, "r2scan_rvv10_gap_without_spin_orbit_coupling_eV": 1.28, "spin_orbit_coupling_included": true, "bare_ionisation_energy_eV": 5.91, "bare_electron_affinity_eV": 3.73}, "film": {"formula": "WP2", "space_group": "Cmc2_1", "lattice_lengths_A": [3.172, 11.144, 4.972], "face": "(010)", "cells_in_the_ending": 1, "outer_planes_before_relaxing": "P, WP at 1.3 Å", "on_the_relaxed_bare_face": "each element's outermost atom lies at a depth of 0.0 Å for P and 1.4 Å for W", "note": "The lattice lengths are the unstrained crystal's, and the bare levels the strained film's.", "bare_work_function_eV": 5.06}, "fit": "6 cells of WP₂(010) on 3 of CuGaS₂(101), with [100] along [11-1], in 93.4 Å² and 228 atoms; the film is strained by +1.5% and −2.8% in the plane and +0.3% along its normal", "values": {"electron_barrier_eV": 1.07, "hole_barrier_eV": 1.11, "work_of_separation_J_per_m2": 0.91, "shortest_distance_across_A": 2.17, "interface_dipole_eV": 0.26}, "standard_errors": {}, "definitions": {"electron_barrier_eV": "The substrate's conduction edge less the Fermi level.", "hole_barrier_eV": "The Fermi level less the substrate's valence edge.", "work_of_separation_J_per_m2": "The energy to part the interface into two relaxed slabs, with the film still strained.", "shortest_distance_across_A": "The shortest distance between an atom of the substrate and one of the film.", "interface_dipole_eV": "How far joining raises the film's levels against the substrate's, from where a common vacuum level puts them."}, "search": ["the learned potential PET-MAD, with D3's dispersion, relaxed 32 placings of 2 pairs of endings, and has a work of separation of 0.91 J/m² for this one", "CuGaS₂ ends, before relaxing and in one cell of its face, in Cu, S at 0.6 Å, Cu at 1.2 Å, S at 1.8 Å", "WP₂ ends, before relaxing and in one cell of its face, in P, WP at 1.3 Å"], "other_endings": ["in the same DFT with CuGaS₂ ending in S, Ga at 0.6 Å, S at 1.2 Å, Ga at 1.8 Å, which ranks 0.27 J/m² behind: electron barrier 1.25 eV, hole barrier 0.94 eV, dipole −0.11 eV and work of separation 0.64 J/m², with a bare ionisation energy of 6.10 eV for CuGaS₂ and P–Ga nearest across (its joined cell's furthest atom, of S, moved 0.69 Å)"], "bonding": "shortest distance across 2.17 Å (P–Cu, the film's atom first); contacts within 1.17 times their covalent radii and 0.7 Å of both atoms' shortest: P–Cu 7.5 per nm² at 2.17–2.41 Å, W–S 1.1 per nm² at 2.87 Å", "structure": {"cell_A": [[-2.653, 5.865, 0.0], [-13.264, -5.865, 0.0], [0.0, 0.0, 53.76]], "symbols": "S Ga S Ga S Cu S Cu S Ga S Ga S Cu S Cu S Ga S Ga S Cu S Cu S Ga S Ga S Cu S Cu S Ga S Ga S Cu S Cu S Ga S Ga S Cu S Cu S Ga S Ga S Cu S Cu S Ga S Ga S Cu S Cu S Ga S Ga S Cu S Cu S Ga S Ga S Cu S Cu S Ga S Ga S Cu S Cu S Ga S Ga S Cu S Cu S Ga S Ga S Cu S Cu S Ga S Ga S Cu S Cu S Ga S Ga S Cu S Cu P W P P W P P W P P W P P W P P W P P W P P W P P W P P W P P W P P W P P W P P W P P W P P W P P W P P W P P W P P W P P W P P W P P W P P W P P W P P W P P W P P W P P W P P W P P W P P W P P W P P W P P W P P W P", "substrate_atoms": 120, "positions_from_the_learned_potential_A": [[-3.98, -0.83, 6.85], [-8.34, 0.77, 7.98], [-9.35, 2.74, 7.84], [-5.31, -1.47, 8.53], [-6.56, 0.37, 9.26], [-5.21, 2.17, 9.72], [-6.64, 3.87, 10.36], [-2.69, -0.22, 10.94], [-9.28, 1.57, 11.55], [-7.96, 3.33, 12.14], [-3.98, 5.1, 12.74], [-5.31, 1.0, 13.33], [-6.63, 2.77, 13.92], [-5.31, 4.53, 14.51], [-9.28, 0.43, 15.1], [-7.96, 2.2, 15.69], [-3.98, 3.96, 16.28], [-5.31, -0.13, 16.88], [-6.63, 1.63, 17.47], [-5.31, 3.4, 18.06], [-3.98, -0.7, 18.65], [-7.96, 1.07, 19.24], [-9.28, 2.83, 19.83], [-5.31, -1.27, 20.42], [-6.63, 0.5, 21.01], [-5.31, 2.27, 21.61], [-6.63, 4.03, 22.2], [-2.65, -0.07, 22.79], [-9.28, 1.7, 23.38], [-7.96, 3.47, 23.97], [-3.95, 5.26, 24.53], [-5.3, 1.05, 25.12], [-6.59, 2.85, 25.65], [-2.7, -1.19, 26.23], [-9.3, 0.48, 26.94], [-7.85, 2.18, 27.45], [-3.98, 4.17, 27.96], [-10.53, 0.42, 28.9], [-6.81, 1.33, 29.23], [-5.42, 2.97, 29.06], [-14.59, -0.83, 6.85], [-3.03, 0.77, 7.98], [-4.04, 2.74, 7.84], [-2.66, 4.39, 8.53], [-1.25, 0.37, 9.26], [-13.16, -3.69, 9.72], [-14.6, -1.99, 10.36], [-13.3, -0.22, 10.94], [-3.98, 1.57, 11.55], [-2.65, 3.33, 12.14], [-11.94, -0.77, 12.74], [-13.26, -4.87, 13.33], [-1.33, 2.77, 13.92], [-13.26, -1.33, 14.51], [-3.98, 0.43, 15.1], [-2.65, 2.2, 15.69], [-11.94, -1.9, 16.28], [-2.65, 5.73, 16.88], [-1.33, 1.63, 17.47], [-13.26, -2.47, 18.06], [-14.59, -0.7, 18.65], [-2.65, 1.07, 19.24], [-3.98, 2.83, 19.83], [-2.65, 4.6, 20.42], [-1.33, 0.5, 21.01], [-13.26, -3.6, 21.61], [-14.59, -1.83, 22.2], [-13.26, -0.07, 22.79], [-3.98, 1.7, 23.38], [-2.65, 3.47, 23.97], [-11.94, -0.63, 24.56], [-13.24, -4.72, 25.18], [-14.53, -2.91, 25.69], [-13.24, -1.14, 26.38], [-3.99, 0.55, 26.91], [-2.65, 2.37, 27.4], [-11.81, -1.58, 28.13], [-4.91, 0.08, 28.98], [-1.58, 1.93, 29.27], [-13.29, -2.27, 29.65], [-9.28, -0.83, 6.85], [-13.64, 0.77, 7.98], [-12.0, -3.13, 7.84], [-10.62, -1.47, 8.53], [-11.86, 0.37, 9.26], [-10.51, 2.17, 9.72], [-9.3, -1.99, 10.36], [-7.99, -0.22, 10.94], [-11.94, -4.3, 11.55], [-10.61, -2.53, 12.14], [-6.63, -0.77, 12.74], [-10.61, 1.0, 13.33], [-9.28, -3.1, 13.92], [-7.96, -1.33, 14.51], [-14.59, 0.43, 15.1], [-10.61, -3.67, 15.69], [-6.63, -1.9, 16.28], [-10.61, -0.13, 16.88], [-11.94, 1.63, 17.47], [-7.96, -2.47, 18.06], [-9.28, -0.7, 18.65], [-13.26, 1.07, 19.24], [-11.94, -3.03, 19.83], [-10.61, -1.27, 20.42], [-11.94, 0.5, 21.01], [-10.61, 2.27, 21.61], [-9.29, -1.83, 22.2], [-7.96, -0.07, 22.79], [-11.94, -4.16, 23.38], [-10.61, -2.4, 23.97], [-6.67, -0.68, 24.59], [-10.59, 1.11, 25.18], [-9.29, -3.02, 25.82], [-7.92, -1.29, 26.44], [-11.94, -5.25, 26.97], [-10.62, -3.49, 27.67], [-6.42, -1.87, 28.11], [-0.38, 0.31, 28.37], [-9.64, -4.16, 29.56], [-7.57, -3.01, 29.68], [-10.39, -2.65, 46.91], [-9.93, -0.69, 45.47], [-7.53, -1.38, 45.51], [-9.78, -2.37, 43.73], [-10.8, -4.59, 43.57], [-8.33, -1.74, 42.3], [-9.89, -4.21, 41.24], [-9.25, -2.13, 40.01], [-6.9, -2.84, 39.76], [-9.12, -3.82, 38.2], [-11.47, -3.11, 37.95], [-7.68, -3.23, 36.72], [-10.54, -2.73, 35.65], [-9.92, -0.67, 34.4], [-7.56, -1.4, 34.22], [-9.79, -2.34, 32.51], [-10.76, -4.61, 32.42], [-8.27, -1.6, 31.18], [-1.55, 1.26, 46.91], [-14.35, -2.64, 45.47], [-11.96, -3.33, 45.51], [-0.94, 1.54, 43.73], [-1.96, -0.68, 43.57], [-12.75, -3.7, 42.3], [-1.05, -0.3, 41.24], [-13.68, -4.09, 40.01], [-11.32, -4.8, 39.76], [-0.27, 0.09, 38.2], [-2.62, 0.8, 37.95], [-12.1, -5.19, 36.72], [-1.69, 1.2, 35.67], [-14.34, -2.63, 34.41], [-11.96, -3.36, 34.2], [-0.93, 1.53, 32.54], [-2.01, -0.66, 32.53], [-12.61, -3.7, 31.2], [-5.97, -0.7, 46.91], [-5.51, 1.27, 45.47], [-3.11, 0.58, 45.51], [-5.36, -0.42, 43.73], [-6.38, -2.64, 43.57], [-3.9, 0.21, 42.3], [-5.47, -2.26, 41.24], [-4.83, -0.18, 40.01], [-2.48, -0.89, 39.76], [-4.7, -1.86, 38.2], [-7.05, -1.16, 37.95], [-3.26, -1.28, 36.72], [-6.12, -0.77, 35.66], [-5.5, 1.27, 34.4], [-3.16, 0.56, 34.26], [-5.35, -0.44, 32.49], [-6.43, -2.67, 32.46], [-3.84, 0.21, 31.03], [-11.72, 0.28, 46.91], [-8.61, -3.62, 45.47], [-8.86, 1.56, 45.51], [-11.1, 0.56, 43.73], [-12.12, -1.66, 43.57], [-9.65, 1.19, 42.3], [-11.21, -1.28, 41.24], [-10.58, 0.8, 40.01], [-8.23, 0.09, 39.76], [-10.44, -0.88, 38.2], [-12.79, -0.18, 37.95], [-9.01, -0.3, 36.72], [-11.87, 0.22, 35.66], [-8.59, -3.62, 34.39], [-8.89, 1.55, 34.24], [-11.04, 0.56, 32.49], [-12.18, -1.66, 32.48], [-9.51, 1.11, 31.02], [-2.88, 4.19, 46.91], [-13.03, -5.58, 45.47], [-13.28, -0.4, 45.51], [-2.26, 4.47, 43.73], [-3.28, 2.25, 43.57], [-14.07, -0.77, 42.3], [-2.37, 2.63, 41.24], [-15.0, -1.16, 40.01], [-12.65, -1.86, 39.76], [-1.6, 3.03, 38.2], [-3.95, 3.73, 37.95], [-13.43, -2.26, 36.72], [-3.02, 4.12, 35.66], [-13.0, -5.57, 34.4], [-13.31, -0.41, 34.21], [-2.28, 4.45, 32.5], [-3.31, 2.2, 32.48], [-14.06, -0.72, 31.07], [-7.3, 2.23, 46.91], [-4.18, -1.67, 45.47], [-4.44, 3.51, 45.51], [-6.68, 2.51, 43.73], [-7.7, 0.3, 43.57], [-5.23, 3.14, 42.3], [-6.79, 0.67, 41.24], [-6.16, 2.75, 40.01], [-3.81, 2.05, 39.76], [-6.02, 1.07, 38.2], [-8.37, 1.78, 37.95], [-4.59, 1.65, 36.72], [-7.44, 2.17, 35.67], [-4.18, -1.66, 34.4], [-4.47, 3.48, 34.23], [-6.69, 2.55, 32.51], [-7.71, 0.33, 32.51], [-5.08, 3.24, 31.21]], "relaxed_positions_A": [[-3.98, -0.83, 6.85], [-8.34, 0.77, 7.98], [-9.35, 2.74, 7.84], [-5.31, -1.47, 8.53], [-6.56, 0.37, 9.26], [-5.21, 2.17, 9.72], [-6.64, 3.87, 10.36], [-2.69, -0.22, 10.94], [-9.28, 1.57, 11.55], [-7.96, 3.33, 12.14], [-3.98, 5.1, 12.74], [-5.31, 1.0, 13.33], [-6.63, 2.77, 13.92], [-5.31, 4.53, 14.51], [-9.28, 0.43, 15.1], [-7.96, 2.2, 15.69], [-3.98, 3.96, 16.28], [-5.31, -0.13, 16.88], [-6.63, 1.63, 17.47], [-5.31, 3.4, 18.06], [-3.98, -0.7, 18.65], [-7.96, 1.07, 19.24], [-9.28, 2.83, 19.83], [-5.31, -1.27, 20.42], [-6.63, 0.5, 21.01], [-5.31, 2.27, 21.61], [-6.63, 4.03, 22.2], [-2.65, -0.07, 22.79], [-9.28, 1.7, 23.38], [-7.96, 3.47, 23.97], [-3.96, 5.26, 24.53], [-5.32, 1.06, 25.11], [-6.62, 2.83, 25.67], [-2.74, -1.19, 26.19], [-9.28, 0.46, 26.95], [-7.81, 2.12, 27.51], [-4.08, 4.15, 27.96], [-10.51, 0.34, 28.93], [-6.84, 1.15, 29.35], [-5.52, 2.85, 29.04], [-14.59, -0.83, 6.85], [-3.03, 0.77, 7.98], [-4.04, 2.74, 7.84], [-2.66, 4.39, 8.53], [-1.25, 0.37, 9.26], [-13.16, -3.69, 9.72], [-14.6, -1.99, 10.36], [-13.3, -0.22, 10.94], [-3.98, 1.57, 11.55], [-2.65, 3.33, 12.14], [-11.94, -0.77, 12.74], [-13.26, -4.87, 13.33], [-1.33, 2.77, 13.92], [-13.26, -1.33, 14.51], [-3.98, 0.43, 15.1], [-2.65, 2.2, 15.69], [-11.94, -1.9, 16.28], [-2.65, 5.73, 16.88], [-1.33, 1.63, 17.47], [-13.26, -2.47, 18.06], [-14.59, -0.7, 18.65], [-2.65, 1.07, 19.24], [-3.98, 2.83, 19.83], [-2.65, 4.6, 20.42], [-1.33, 0.5, 21.01], [-13.26, -3.6, 21.61], [-14.59, -1.83, 22.2], [-13.26, -0.07, 22.79], [-3.98, 1.7, 23.38], [-2.65, 3.47, 23.97], [-11.95, -0.63, 24.57], [-13.25, -4.71, 25.18], [-14.56, -2.91, 25.71], [-13.28, -1.12, 26.38], [-4.01, 0.56, 26.9], [-2.7, 2.38, 27.41], [-11.83, -1.58, 28.1], [-4.88, 0.06, 28.97], [-1.65, 2.0, 29.32], [-13.33, -2.24, 29.63], [-9.28, -0.83, 6.85], [-13.64, 0.77, 7.98], [-12.0, -3.13, 7.84], [-10.62, -1.47, 8.53], [-11.86, 0.37, 9.26], [-10.51, 2.17, 9.72], [-9.3, -1.99, 10.36], [-7.99, -0.22, 10.94], [-11.94, -4.3, 11.55], [-10.61, -2.53, 12.14], [-6.63, -0.77, 12.74], [-10.61, 1.0, 13.33], [-9.28, -3.1, 13.92], [-7.96, -1.33, 14.51], [-14.59, 0.43, 15.1], [-10.61, -3.67, 15.69], [-6.63, -1.9, 16.28], [-10.61, -0.13, 16.88], [-11.94, 1.63, 17.47], [-7.96, -2.47, 18.06], [-9.28, -0.7, 18.65], [-13.26, 1.07, 19.24], [-11.94, -3.03, 19.83], [-10.61, -1.27, 20.42], [-11.94, 0.5, 21.01], [-10.61, 2.27, 21.61], [-9.29, -1.83, 22.2], [-7.96, -0.07, 22.79], [-11.94, -4.16, 23.38], [-10.61, -2.4, 23.97], [-6.67, -0.69, 24.59], [-10.58, 1.1, 25.18], [-9.31, -3.05, 25.85], [-7.92, -1.33, 26.43], [-12.03, -5.27, 27.03], [-10.66, -3.52, 27.69], [-6.39, -1.91, 28.09], [-0.46, 0.28, 28.52], [-9.65, -4.18, 29.61], [-7.62, -3.03, 29.63], [-10.3, -2.58, 46.83], [-9.84, -0.61, 45.39], [-7.44, -1.3, 45.43], [-9.69, -2.3, 43.65], [-10.71, -4.52, 43.49], [-8.23, -1.67, 42.23], [-9.8, -4.14, 41.16], [-9.16, -2.06, 39.93], [-6.81, -2.77, 39.69], [-9.03, -3.74, 38.12], [-11.38, -3.04, 37.87], [-7.59, -3.16, 36.65], [-10.45, -2.65, 35.58], [-9.81, -0.59, 34.33], [-7.45, -1.29, 34.11], [-9.67, -2.26, 32.49], [-10.66, -4.52, 32.28], [-8.27, -1.49, 31.03], [-1.46, 1.33, 46.83], [-14.26, -2.57, 45.39], [-11.86, -3.26, 45.43], [-0.84, 1.61, 43.65], [-1.86, -0.61, 43.49], [-12.66, -3.63, 42.23], [-0.95, -0.23, 41.16], [-13.58, -4.02, 39.93], [-11.23, -4.72, 39.69], [-0.18, 0.17, 38.12], [-2.53, 0.87, 37.87], [-12.01, -5.11, 36.65], [-1.61, 1.26, 35.59], [-14.24, -2.57, 34.35], [-11.85, -3.28, 34.1], [-0.84, 1.6, 32.51], [-1.9, -0.61, 32.4], [-12.56, -3.66, 31.11], [-5.88, -0.62, 46.83], [-5.42, 1.34, 45.39], [-3.02, 0.65, 45.43], [-5.27, -0.35, 43.65], [-6.29, -2.56, 43.49], [-3.81, 0.29, 42.23], [-5.38, -2.18, 41.16], [-4.74, -0.1, 39.93], [-2.39, -0.81, 39.69], [-4.6, -1.79, 38.12], [-6.95, -1.08, 37.87], [-3.17, -1.2, 36.65], [-6.04, -0.69, 35.59], [-5.4, 1.36, 34.34], [-3.05, 0.64, 34.14], [-5.24, -0.37, 32.47], [-6.38, -2.58, 32.32], [-3.79, 0.22, 30.96], [-11.63, 0.35, 46.83], [-8.51, -3.55, 45.39], [-8.77, 1.63, 45.43], [-11.01, 0.63, 43.65], [-12.03, -1.59, 43.49], [-9.56, 1.26, 42.23], [-11.12, -1.21, 41.16], [-10.49, 0.87, 39.93], [-8.14, 0.17, 39.69], [-10.35, -0.81, 38.12], [-12.7, -0.1, 37.87], [-8.92, -0.23, 36.65], [-11.79, 0.29, 35.58], [-8.48, -3.53, 34.32], [-8.77, 1.63, 34.11], [-10.96, 0.63, 32.47], [-12.08, -1.6, 32.33], [-9.49, 1.15, 30.95], [-2.79, 4.26, 46.83], [-12.94, -5.5, 45.39], [-13.19, -0.32, 45.43], [-2.17, 4.54, 43.65], [-3.19, 2.32, 43.49], [-13.98, -0.69, 42.23], [-2.28, 2.7, 41.16], [-14.91, -1.08, 39.93], [-12.56, -1.79, 39.69], [-1.51, 3.1, 38.12], [-3.86, 3.81, 37.87], [-13.34, -2.18, 36.65], [-2.94, 4.18, 35.59], [-12.9, -5.49, 34.34], [-13.19, -0.34, 34.11], [-2.18, 4.52, 32.5], [-3.23, 2.28, 32.32], [-14.04, -0.65, 31.02], [-7.21, 2.31, 46.83], [-4.09, -1.59, 45.39], [-4.35, 3.59, 45.43], [-6.59, 2.59, 43.65], [-7.61, 0.37, 43.49], [-5.14, 3.22, 42.23], [-6.7, 0.75, 41.16], [-6.07, 2.83, 39.93], [-3.72, 2.12, 39.69], [-5.93, 1.14, 38.12], [-8.28, 1.85, 37.87], [-4.5, 1.73, 36.65], [-7.36, 2.24, 35.59], [-4.09, -1.58, 34.35], [-4.36, 3.55, 34.14], [-6.61, 2.65, 32.48], [-7.6, 0.42, 32.34], [-5.06, 3.31, 31.11]], "largest_force_eV_per_A": 0.072}, "run_times": ["structure search with the learned potential PET-MAD and D3 (228 atoms): 602 s on 16 vCPUs (AMD EPYC).", "r²SCAN+rVV10 potentials and edges of a bulk crystal in our DFT code (8 atoms): 7 s on 16 vCPUs (AMD EPYC).", "HSE06 band edges of a bulk crystal in our DFT code (8 atoms): 11 s on 16 vCPUs (AMD EPYC).", "r²SCAN+rVV10 relaxation of a slab in our DFT code, 5 runs (108 to 228 atoms): 194 to 3,161 s each on 16 vCPUs (AMD EPYC).", "r²SCAN+rVV10 single point of a slab in our DFT code, 2 runs (228 atoms): 337 to 381 s each on 60 vCPUs (Intel Xeon).", "r²SCAN+rVV10 single point of a slab in our DFT code, 3 runs (108 to 120 atoms): 104 to 204 s each on 16 vCPUs (AMD EPYC)."]}